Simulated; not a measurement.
{"material": "R-3m YOF(0001) on P6₃22 BaAl₂O₄(0001)", "family": "junctions of semiconductors and insulators", "design": {"substrate": "BaAl2O4", "film": "YOF", "fit": 1}, "method": "One abrupt interface between two stoichiometric slabs in vacuum, at 0 K, with the film strained to the substrate. Indices are on the axes of each space group's standard setting. Each crystal was relaxed beforehand in r²SCAN+rVV10 in VASP. The learned potential PET-MAD ranked its faces and endings, and with D3 chose the arrangement, and but for magnetic metals and some other magnets set the film's thinning and inner displacements and each slab's far face, which DFT holds as they are. r²SCAN+rVV10 in our DFT code (PAW, 480 eV, dipole correction) relaxed up to 6 Å on each side of the interface, and the same atoms of each slab alone, for up to three pairs of endings. The values are those of the pair with the highest work of separation less the cost of its two cuts, which is the potential's less what the bare slabs gain in DFT. Band edges are those of the unstrained bulk crystals in HSE06, plus any spin–orbit shift from r²SCAN in VASP, lined up by the atoms' potentials in each slab's middle, and followed to the interface along any field there.", "check_against_measurements": {"summary": "The valence offsets were compared with published measurements on 103 pairs, whatever face was measured, and the conduction offsets on 40, many of them derived from measured gaps. They were 0.91 and 0.93 eV off (root mean square). Half of the valence offsets were within 0.38 eV, but 19 missed by over 1 eV, and the worst by 3.9 eV. Sorted afterwards, those with a face that is said to be made neutral by a partly filled plane, or with a warning of a field, did no better than predicting no change, and those with a gap of over 6 eV were about 1.2 eV off. The work and the dipole are unchecked. About a fifth of the library was added after this comparison: most of its magnets, ordered alloys and semimetals, every crystal of over 24 atoms, and those with Pr, Nd or a noble gas.", "properties": {"valence offset": {"bar": "missed, with a mean error in a change of 0.92 eV, against a bar of 0.35 and 1.76 for predicting no change", "least_change_taken_as_resolved": "0.95 eV"}, "conduction offset": {"bar": "missed, with a mean error in a change of 0.70 eV, against a bar of 0.35 and 1.42 for predicting no change", "least_change_taken_as_resolved": "0.95 eV"}}}, "known_limit": "Our DFT code often warns that a k-mesh, which is shifted off Γ, lacks the crystal's symmetry. For 107 bulk crystals with that warning, the HSE06 gaps were within 0.1 eV of VASP's. Its effect on the slabs is untested.", "warnings": ["Nothing tests how far the two crystals would react in time, or whether this interface could be grown. Other faces, endings or oxygen contents can give very different values."], "caution": "Some of these results are doubtful; see the notes after them.", "substrate": {"formula": "BaAl2O4", "space_group": "P6_322", "lattice_lengths_A": [5.183, 5.183, 8.867], "face": "(0001)", "cells_in_the_ending": 1, "outer_planes_before_relaxing": "Al, O₃ at 0.5 Å, Al at 1.0 Å, BaO at 2.7 Å", "on_the_relaxed_bare_face": "each element's outermost atom lies at a depth of 0.0 Å for Al, 0.2 Å for O and 2.4 Å for Ba", "hse06_gap_eV": 5.63, "r2scan_rvv10_gap_without_spin_orbit_coupling_eV": 4.43, "spin_orbit_coupling_included": true, "bare_ionisation_energy_eV": 7.17, "bare_electron_affinity_eV": 1.54}, "film": {"formula": "YOF", "space_group": "R-3m", "lattice_lengths_A": [3.786, 3.786, 18.832], "face": "(0001)", "cells_in_the_ending": 1, "outer_planes_before_relaxing": "F, Y at 1.0 Å, O at 1.6 Å", "on_the_relaxed_bare_face": "each element's outermost atom lies at a depth of 0.0 Å for F, 1.0 Å for Y and 1.5 Å for O", "note": "The lattice lengths are the unstrained crystal's, and the bare levels the strained film's.", "hse06_gap_eV": 6.66, "r2scan_rvv10_gap_without_spin_orbit_coupling_eV": 5.47, "spin_orbit_coupling_included": true, "bare_ionisation_energy_eV": 7.38, "bare_electron_affinity_eV": 0.72}, "fit": "7 cells of YOF(0001) on 4 of BaAl₂O₄(0001), with [41-50] along [11-20], in 93.1 Å² and 266 atoms; the film is strained by +3.5% and +3.5% in the plane and −3.0% along its normal", "values": {"valence_offset_eV": -0.36, "conduction_offset_eV": 0.66, "work_of_separation_J_per_m2": 1.16, "shortest_distance_across_A": 1.77, "interface_dipole_eV": -0.16, "alignment": "straddling (type I), with the lower conduction edge in BaAl₂O₄ and the higher valence edge in BaAl₂O₄"}, "standard_errors": {}, "definitions": {"valence_offset_eV": "The film's valence edge less the substrate's.", "conduction_offset_eV": "The film's conduction edge less the substrate's.", "work_of_separation_J_per_m2": "The energy to part the interface into two relaxed slabs, with the film still strained.", "shortest_distance_across_A": "The shortest distance between an atom of the substrate and one of the film.", "interface_dipole_eV": "How far joining raises the film's levels against the substrate's, from where a common vacuum level puts them."}, "search": ["the learned potential PET-MAD, with D3's dispersion, relaxed 64 placings of 2 pairs of endings, and has a work of separation of 1.22 J/m² for this one", "BaAl₂O₄ ends, before relaxing and in one cell of its face, in Al, O₃ at 0.5 Å, Al at 1.0 Å, BaO at 2.7 Å", "YOF ends, before relaxing and in one cell of its face, in F, Y at 1.0 Å, O at 1.6 Å"], "other_endings": ["in the same DFT with BaAl₂O₄ ending in BaO, Al at 1.7 Å, O₃ at 2.2 Å, Al at 2.7 Å, which ranks 0.58 J/m² behind: valence offset +0.23 eV, conduction offset +1.26 eV, dipole +1.55 eV and work of separation 0.58 J/m², with a bare ionisation energy of 6.06 eV for BaAl₂O₄ and Y–O nearest across (its joined cell's furthest atom, of O, moved 0.78 Å)"], "bonding": "shortest distance across 1.77 Å (F–Al, the film's atom first); contacts within 1.17 times their covalent radii and 0.7 Å of both atoms' shortest: F–Al 4.3 per nm² at 1.77–1.80 Å, Y–O 4.3 per nm² at 2.44–2.77 Å", "structure": {"cell_A": [[10.367, 0.0, 0.0], [-5.183, 8.978, 0.0], [0.0, 0.0, 53.76]], "symbols": "Ba O Al O O O Al Ba O Al O O O Al Ba O Al O O O Al Ba O Al O O O Al Ba O Al O O O Al Ba O Al O O O Al Ba O Al O O O Al Ba O Al O O O Al Ba O Al O O O Al Ba O Al O O O Al Ba O Al O O O Al Ba O Al O O O Al Ba O Al O O O Al Ba O Al O O O Al Ba O Al O O O Al Ba O Al O O O Al Ba O Al O O O Al Ba O Al O O O Al Ba O Al O O O Al Ba O Al O O O Al F Y O O Y F F Y O O Y F F Y O O Y F F Y O O Y F F Y O O Y F F Y O O Y F F Y O O Y F F Y O O Y F F Y O O Y F F Y O O Y F F Y O O Y F F Y O O Y F F Y O O Y F F Y O O Y F F Y O O Y F F Y O O Y F F Y O O Y F F Y O O Y F F Y O O Y F F Y O O Y F F Y O O Y F", "substrate_atoms": 140, "positions_from_the_learned_potential_A": [[5.18, 8.98, 7.62], [2.6, 1.5, 7.36], [2.59, 1.5, 9.09], [8.68, 2.91, 9.67], [0.91, 1.58, 9.66], [0.77, 4.5, 9.67], [-0.0, 2.99, 10.15], [10.37, 0.0, 11.89], [0.0, 2.99, 11.89], [-0.0, 2.99, 13.63], [-0.77, 4.49, 14.1], [-0.91, 1.58, 14.1], [1.68, 2.91, 14.1], [2.59, 1.5, 14.58], [0.0, 0.0, 16.32], [2.59, 1.5, 16.32], [2.59, 1.5, 18.06], [-1.68, 2.91, 18.54], [0.91, 1.58, 18.54], [0.77, 4.49, 18.54], [-0.0, 2.99, 19.02], [0.0, 0.0, 20.75], [-0.0, 2.99, 20.75], [-0.0, 2.99, 22.49], [-0.77, 4.49, 22.97], [-0.91, 1.58, 22.97], [1.68, 2.91, 22.97], [2.57, 1.5, 23.52], [10.22, 0.1, 25.18], [2.53, 1.56, 25.33], [2.29, 1.67, 27.14], [8.23, 3.05, 27.23], [0.59, 2.01, 27.42], [-0.09, 4.88, 28.06], [-0.56, 3.22, 27.86], [7.77, 4.49, 7.62], [0.01, 5.98, 7.36], [-0.0, 5.99, 9.09], [6.09, 7.4, 9.67], [-1.68, 6.07, 9.66], [3.36, 0.01, 9.67], [-2.59, 7.48, 10.15], [7.77, 4.49, 11.89], [-2.59, 7.48, 11.89], [-2.59, 7.48, 13.63], [1.82, 0.0, 14.1], [-3.5, 6.07, 14.1], [-0.91, 7.4, 14.1], [-0.0, 5.99, 14.58], [-2.59, 4.49, 16.32], [-0.0, 5.99, 16.32], [-0.0, 5.99, 18.06], [-4.27, 7.4, 18.54], [-1.68, 6.07, 18.54], [-1.82, 8.98, 18.54], [-2.59, 7.48, 19.02], [-2.59, 4.49, 20.75], [-2.59, 7.48, 20.75], [-2.59, 7.48, 22.49], [1.82, 0.0, 22.97], [-3.5, 6.07, 22.97], [-0.91, 7.4, 22.97], [0.02, 5.95, 23.49], [7.7, 4.54, 25.05], [0.18, 5.5, 25.19], [-0.19, 6.1, 26.78], [6.1, 6.68, 28.0], [-1.82, 6.65, 26.49], [2.73, 0.12, 27.81], [-2.71, 7.41, 27.73], [-0.0, 8.98, 7.62], [7.78, 1.5, 7.36], [7.78, 1.5, 9.09], [3.5, 2.91, 9.67], [6.1, 1.58, 9.66], [5.95, 4.5, 9.67], [5.18, 2.99, 10.15], [5.18, 0.0, 11.89], [5.18, 2.99, 11.89], [5.18, 2.99, 13.63], [4.41, 4.49, 14.1], [4.27, 1.58, 14.1], [6.86, 2.91, 14.1], [7.78, 1.5, 14.58], [5.18, 0.0, 16.32], [7.78, 1.5, 16.32], [7.78, 1.5, 18.06], [3.5, 2.91, 18.54], [6.09, 1.58, 18.54], [5.95, 4.49, 18.54], [5.18, 2.99, 19.02], [5.18, 0.0, 20.75], [5.18, 2.99, 20.75], [5.18, 2.99, 22.49], [4.41, 4.49, 22.97], [4.27, 1.58, 22.97], [6.86, 2.91, 22.97], [7.76, 1.48, 23.46], [4.97, 0.05, 25.18], [7.73, 1.32, 25.19], [7.48, 1.51, 26.91], [3.23, 3.02, 27.79], [5.76, 1.67, 27.2], [5.25, 4.34, 26.37], [4.94, 3.13, 27.53], [2.59, 4.49, 7.62], [5.19, 5.98, 7.36], [5.18, 5.99, 9.09], [0.9, 7.4, 9.67], [3.51, 6.07, 9.66], [8.54, 0.01, 9.67], [2.59, 7.48, 10.15], [2.59, 4.49, 11.89], [2.59, 7.48, 11.89], [2.59, 7.48, 13.63], [1.82, 8.98, 14.1], [1.68, 6.07, 14.1], [4.27, 7.4, 14.1], [5.18, 5.99, 14.58], [2.59, 4.49, 16.32], [5.18, 5.99, 16.32], [5.18, 5.99, 18.06], [0.91, 7.4, 18.54], [3.5, 6.07, 18.54], [3.36, 8.98, 18.54], [2.59, 7.48, 19.02], [2.59, 4.49, 20.75], [2.59, 7.48, 20.75], [2.59, 7.48, 22.49], [1.82, 8.98, 22.97], [1.68, 6.07, 22.97], [4.27, 7.4, 22.97], [5.22, 6.05, 23.48], [2.6, 4.44, 25.1], [5.71, 6.56, 25.12], [5.13, 6.04, 26.66], [0.78, 7.5, 27.0], [3.48, 6.55, 26.49], [8.21, 0.13, 27.69], [2.43, 7.51, 27.43], [6.2, 6.44, 46.4], [4.72, 8.15, 45.42], [-3.43, 8.57, 44.89], [4.72, 8.15, 43.21], [8.42, 0.88, 42.69], [6.2, 6.44, 41.69], [3.98, 6.01, 40.32], [6.2, 6.44, 39.33], [4.72, 8.15, 38.82], [6.2, 6.44, 37.1], [4.72, 8.15, 36.59], [-3.43, 8.57, 35.6], [4.74, 8.19, 34.19], [8.45, 0.91, 33.28], [6.16, 6.4, 32.71], [3.99, 5.85, 30.97], [6.1, 6.43, 30.43], [4.66, 8.16, 29.81], [6.94, 2.59, 46.4], [5.46, 4.3, 45.42], [-2.69, 4.73, 44.89], [5.46, 4.3, 43.21], [3.98, 6.01, 42.69], [6.94, 2.59, 41.69], [4.72, 2.16, 40.32], [6.94, 2.59, 39.33], [5.46, 4.3, 38.82], [6.94, 2.59, 37.1], [5.46, 4.3, 36.59], [-2.69, 4.73, 35.6], [5.44, 4.29, 34.21], [3.97, 5.96, 33.21], [6.94, 2.62, 32.73], [4.75, 2.21, 31.02], [6.93, 2.54, 30.54], [5.46, 3.89, 29.08], [3.24, 3.87, 46.4], [1.75, 5.58, 45.42], [3.98, 6.01, 44.89], [1.76, 5.58, 43.21], [0.28, 7.29, 42.69], [3.24, 3.87, 41.69], [1.02, 3.44, 40.32], [3.24, 3.87, 39.33], [1.76, 5.58, 38.82], [3.24, 3.87, 37.1], [1.76, 5.58, 36.59], [3.98, 6.01, 35.6], [1.73, 5.57, 34.17], [0.26, 7.28, 33.21], [3.22, 3.82, 32.72], [1.07, 3.76, 30.94], [3.23, 3.79, 30.45], [2.35, 6.5, 28.88], [2.5, 7.72, 46.4], [6.2, 0.45, 45.42], [8.42, 0.88, 44.89], [6.2, 0.45, 43.21], [4.72, 2.16, 42.69], [2.5, 7.72, 41.69], [0.28, 7.29, 40.32], [2.5, 7.72, 39.33], [6.2, 0.45, 38.82], [2.5, 7.72, 37.1], [6.2, 0.45, 36.59], [8.42, 0.88, 35.6], [6.2, 0.45, 34.2], [4.7, 2.16, 33.24], [2.52, 7.72, 32.74], [0.28, 7.21, 30.97], [2.51, 7.89, 30.58], [6.19, 0.45, 29.75], [3.98, 0.02, 46.4], [2.49, 1.73, 45.42], [4.72, 2.16, 44.89], [2.5, 1.73, 43.21], [1.02, 3.44, 42.69], [3.98, 0.02, 41.69], [-3.43, 8.57, 40.32], [3.98, 0.02, 39.33], [2.5, 1.73, 38.82], [3.98, 0.02, 37.1], [2.5, 1.73, 36.59], [4.72, 2.16, 35.6], [2.51, 1.69, 34.21], [1.01, 3.49, 33.17], [4.0, 0.02, 32.64], [-3.38, 8.41, 30.99], [4.0, 0.08, 30.44], [2.42, 1.71, 29.99], [0.28, 1.31, 46.4], [-1.21, 3.02, 45.42], [1.02, 3.44, 44.89], [-1.21, 3.02, 43.21], [-2.69, 4.72, 42.69], [0.28, 1.3, 41.69], [8.42, 0.88, 40.32], [0.28, 1.31, 39.33], [-1.2, 3.02, 38.82], [0.28, 1.3, 37.1], [-1.2, 3.02, 36.59], [1.02, 3.44, 35.6], [-1.18, 2.98, 34.19], [-2.72, 4.74, 33.21], [0.36, 1.33, 32.62], [8.43, 0.96, 31.1], [0.31, 1.14, 30.48], [-1.02, 2.88, 29.57], [-0.46, 5.15, 46.4], [-1.95, 6.86, 45.42], [0.28, 7.29, 44.89], [-1.95, 6.86, 43.21], [-3.43, 8.57, 42.69], [-0.46, 5.15, 41.69], [-2.69, 4.73, 40.32], [-0.46, 5.15, 39.33], [-1.95, 6.86, 38.82], [-0.46, 5.15, 37.1], [-1.94, 6.86, 36.59], [0.28, 7.29, 35.6], [-1.96, 6.9, 34.2], [-3.4, 8.54, 33.22], [-0.56, 5.16, 32.72], [7.61, 4.72, 30.88], [-0.52, 5.21, 30.45], [-1.9, 6.93, 29.27]], "relaxed_positions_A": [[5.18, 8.98, 7.62], [2.6, 1.5, 7.36], [2.59, 1.5, 9.09], [8.68, 2.91, 9.67], [0.91, 1.58, 9.66], [0.77, 4.5, 9.67], [-0.0, 2.99, 10.15], [10.37, 0.0, 11.89], [0.0, 2.99, 11.89], [0.0, 2.99, 13.63], [-0.77, 4.49, 14.1], [-0.91, 1.58, 14.1], [1.68, 2.91, 14.1], [2.59, 1.5, 14.58], [0.0, 0.0, 16.32], [2.59, 1.5, 16.32], [2.59, 1.5, 18.06], [-1.68, 2.91, 18.54], [0.91, 1.58, 18.54], [0.77, 4.49, 18.54], [0.0, 2.99, 19.02], [0.0, 0.0, 20.75], [0.0, 2.99, 20.75], [0.0, 2.99, 22.49], [-0.77, 4.49, 22.97], [-0.91, 1.58, 22.97], [1.68, 2.91, 22.97], [2.57, 1.5, 23.52], [10.23, 0.09, 25.15], [2.53, 1.56, 25.36], [2.3, 1.67, 27.18], [8.25, 3.06, 27.21], [0.61, 1.99, 27.51], [-0.09, 4.9, 28.05], [-0.55, 3.23, 27.87], [7.77, 4.49, 7.62], [0.01, 5.98, 7.36], [0.0, 5.99, 9.09], [6.09, 7.4, 9.67], [-1.68, 6.07, 9.66], [3.36, 0.01, 9.67], [-2.59, 7.48, 10.15], [7.77, 4.49, 11.89], [-2.59, 7.48, 11.89], [-2.59, 7.48, 13.63], [1.82, 0.0, 14.1], [-3.5, 6.07, 14.1], [-0.91, 7.4, 14.1], [0.0, 5.99, 14.58], [-2.59, 4.49, 16.32], [0.0, 5.99, 16.32], [0.0, 5.99, 18.06], [-4.27, 7.4, 18.54], [-1.68, 6.07, 18.54], [-1.82, 8.98, 18.54], [-2.59, 7.48, 19.02], [-2.59, 4.49, 20.75], [-2.59, 7.48, 20.75], [-2.59, 7.48, 22.49], [1.82, 0.0, 22.97], [-3.5, 6.07, 22.97], [-0.91, 7.4, 22.97], [0.01, 5.95, 23.48], [7.71, 4.55, 25.04], [0.17, 5.49, 25.19], [-0.2, 6.12, 26.77], [6.09, 6.68, 27.98], [-1.82, 6.69, 26.48], [2.74, 0.13, 27.9], [-2.71, 7.42, 27.73], [-0.0, 8.98, 7.62], [7.78, 1.5, 7.36], [7.78, 1.5, 9.09], [3.5, 2.91, 9.67], [6.1, 1.58, 9.66], [5.95, 4.5, 9.67], [5.18, 2.99, 10.15], [5.18, 0.0, 11.89], [5.18, 2.99, 11.89], [5.18, 2.99, 13.63], [4.41, 4.49, 14.1], [4.27, 1.58, 14.1], [6.86, 2.91, 14.1], [7.78, 1.5, 14.58], [5.18, 0.0, 16.32], [7.78, 1.5, 16.32], [7.78, 1.5, 18.06], [3.5, 2.91, 18.54], [6.09, 1.58, 18.54], [5.95, 4.49, 18.54], [5.18, 2.99, 19.02], [5.18, 0.0, 20.75], [5.18, 2.99, 20.75], [5.18, 2.99, 22.49], [4.41, 4.49, 22.97], [4.27, 1.58, 22.97], [6.86, 2.91, 22.97], [7.76, 1.48, 23.46], [5.03, 0.07, 25.15], [7.72, 1.31, 25.19], [7.49, 1.52, 26.91], [3.24, 3.0, 27.86], [5.78, 1.7, 27.22], [5.2, 4.34, 26.36], [4.94, 3.14, 27.54], [2.59, 4.49, 7.62], [5.19, 5.98, 7.36], [5.18, 5.99, 9.09], [0.9, 7.4, 9.67], [3.51, 6.07, 9.66], [8.54, 0.01, 9.67], [2.59, 7.48, 10.15], [2.59, 4.49, 11.89], [2.59, 7.48, 11.89], [2.59, 7.48, 13.63], [1.82, 8.98, 14.1], [1.68, 6.07, 14.1], [4.27, 7.4, 14.1], [5.18, 5.99, 14.58], [2.59, 4.49, 16.32], [5.18, 5.99, 16.32], [5.18, 5.99, 18.06], [0.91, 7.4, 18.54], [3.5, 6.07, 18.54], [3.36, 8.98, 18.54], [2.59, 7.48, 19.02], [2.59, 4.49, 20.75], [2.59, 7.48, 20.75], [2.59, 7.48, 22.49], [1.82, 8.98, 22.97], [1.68, 6.07, 22.97], [4.27, 7.4, 22.97], [5.23, 6.05, 23.48], [2.6, 4.45, 25.08], [5.73, 6.57, 25.11], [5.12, 6.05, 26.64], [0.78, 7.52, 26.98], [3.48, 6.59, 26.44], [8.22, 0.15, 27.7], [2.44, 7.53, 27.4], [6.18, 6.43, 46.34], [4.7, 8.14, 45.35], [-3.45, 8.57, 44.82], [4.7, 8.14, 43.15], [8.4, 0.87, 42.62], [6.18, 6.43, 41.62], [3.96, 6.0, 40.25], [6.18, 6.43, 39.26], [4.7, 8.14, 38.75], [6.18, 6.43, 37.03], [4.7, 8.14, 36.52], [-3.44, 8.56, 35.53], [4.73, 8.19, 34.15], [8.45, 0.9, 33.23], [6.14, 6.39, 32.68], [3.97, 5.84, 30.94], [6.07, 6.4, 30.4], [4.63, 8.12, 29.78], [6.92, 2.58, 46.34], [5.44, 4.29, 45.35], [-2.71, 4.72, 44.82], [5.44, 4.29, 43.15], [3.96, 6.0, 42.62], [6.92, 2.58, 41.62], [4.7, 2.15, 40.25], [6.92, 2.58, 39.26], [5.44, 4.29, 38.75], [6.92, 2.58, 37.03], [5.44, 4.29, 36.52], [-2.7, 4.72, 35.53], [5.42, 4.27, 34.17], [3.95, 5.94, 33.16], [6.93, 2.6, 32.69], [4.75, 2.22, 30.97], [6.92, 2.53, 30.51], [5.48, 3.93, 29.07], [3.22, 3.86, 46.34], [1.74, 5.57, 45.35], [3.96, 6.0, 44.82], [1.74, 5.57, 43.15], [0.26, 7.28, 42.62], [3.22, 3.86, 41.62], [1.0, 3.43, 40.25], [3.22, 3.86, 39.26], [1.74, 5.57, 38.75], [3.22, 3.86, 37.03], [1.74, 5.57, 36.52], [3.96, 6.0, 35.53], [1.72, 5.56, 34.13], [0.24, 7.27, 33.17], [3.21, 3.8, 32.68], [1.06, 3.81, 30.91], [3.21, 3.8, 30.4], [2.38, 6.5, 28.84], [2.48, 7.71, 46.34], [6.18, 0.44, 45.35], [8.4, 0.87, 44.82], [6.18, 0.44, 43.15], [4.7, 2.15, 42.62], [2.48, 7.71, 41.62], [0.26, 7.28, 40.25], [2.48, 7.71, 39.26], [6.18, 0.44, 38.75], [2.48, 7.71, 37.03], [6.18, 0.44, 36.52], [8.4, 0.87, 35.53], [6.18, 0.44, 34.16], [4.68, 2.15, 33.18], [2.5, 7.72, 32.71], [0.26, 7.22, 30.94], [2.48, 7.88, 30.55], [6.17, 0.44, 29.73], [3.96, 0.01, 46.34], [2.48, 1.72, 45.35], [4.7, 2.15, 44.82], [2.48, 1.72, 43.15], [1.0, 3.43, 42.62], [3.96, 0.01, 41.62], [-3.45, 8.56, 40.25], [3.96, 0.01, 39.26], [2.48, 1.72, 38.75], [3.96, 0.01, 37.03], [2.48, 1.72, 36.52], [4.7, 2.15, 35.53], [2.49, 1.68, 34.17], [1.0, 3.48, 33.11], [3.98, 0.02, 32.59], [-3.41, 8.38, 30.94], [3.97, 0.08, 30.38], [2.39, 1.71, 30.08], [0.26, 1.3, 46.34], [-1.23, 3.01, 45.35], [1.0, 3.44, 44.82], [-1.22, 3.01, 43.15], [-2.7, 4.71, 42.62], [0.26, 1.3, 41.62], [8.4, 0.87, 40.25], [0.26, 1.3, 39.26], [-1.22, 3.01, 38.75], [0.26, 1.3, 37.03], [-1.22, 3.01, 36.52], [1.0, 3.43, 35.53], [-1.19, 2.97, 34.15], [-2.74, 4.73, 33.16], [0.34, 1.32, 32.56], [8.42, 0.95, 31.05], [0.28, 1.09, 30.4], [-1.03, 2.9, 29.57], [-0.48, 5.14, 46.34], [-1.97, 6.85, 45.35], [0.26, 7.28, 44.82], [-1.96, 6.85, 43.15], [-3.45, 8.56, 42.62], [-0.48, 5.14, 41.62], [-2.7, 4.72, 40.25], [-0.48, 5.14, 39.26], [-1.96, 6.85, 38.75], [-0.48, 5.14, 37.03], [-1.96, 6.85, 36.52], [0.26, 7.28, 35.53], [-1.98, 6.9, 34.16], [-3.42, 8.53, 33.15], [-0.58, 5.16, 32.69], [7.6, 4.71, 30.87], [-0.54, 5.22, 30.43], [-1.91, 6.9, 29.25]], "largest_force_eV_per_A": 0.052}, "notes_on_the_results": {"warnings": ["In the slab of YOF, the elements' potentials have shifted from the bulk's by amounts that differ by 0.26 eV, and their mean places its edges.", "The joined cell has rearranged, moving an atom of O in BaAl₂O₄ by 1.3 Å and an atom of F in YOF by 1.3 Å, and another search could end elsewhere.", "The crystals have begun to react or mix, and the values include that. These atoms have lost at least half of their shortest bonds to their own crystal, and are bonded to the other: 1 F of YOF (from Y to Al)."]}, "run_times": ["structure search with the learned potential PET-MAD and D3 (266 atoms): 915 s on 16 vCPUs (AMD EPYC).", "r²SCAN+rVV10 potentials and edges of a bulk crystal in our DFT code, 2 runs (6 to 14 atoms): 6 to 11 s each on 16 vCPUs (AMD EPYC).", "HSE06 band edges of a bulk crystal in our DFT code, 2 runs (6 to 14 atoms): 9 to 11 s each on 16 vCPUs (AMD EPYC).", "r²SCAN+rVV10 relaxation of a slab in our DFT code, 5 runs (126 to 266 atoms): 120 to 1,982 s each on 16 vCPUs (Intel Xeon).", "r²SCAN+rVV10 single point of a slab in our DFT code, 2 runs (266 atoms): 504 to 569 s each on 60 vCPUs (Intel Xeon).", "r²SCAN+rVV10 single point of a slab in our DFT code, 3 runs (126 to 140 atoms): 211 to 256 s each on 16 vCPUs (Intel Xeon)."]}